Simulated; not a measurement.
{"series": "Covers on the 2.98 nm (001) film of TiSi2 (C54)", "what_changes": "the element on its upper face, at 5.1 atoms per nm²", "about": "These values are gathered from the members' own records, and the series may have further members that aren't given here. A pair of members is compared in the methods that have both. The methods disagree on it if two put it in opposite orders, each by more than any stated margin, and it's otherwise too close to tell if one is within that margin. Signs are counted likewise. A percentage is null where the mean size is within the margin. Agreement between methods doesn't show that they're right.", "quantities": [{"quantity": "the change in the ballistic conductance along [1-10], in % of the bare film's", "methods_and_checks": ["Plane-wave DFT in VASP, for perfect, free-standing cuts through the crystal, relaxed in r²SCAN, and scaled to each other method's lattice. The cover has one atom in each repeat of the bare film, or 5.1 per nm². It's perfectly ordered, so it changes the bands but scatters nothing. Its atoms lie 4.8 Å apart, in rows that are 4.1 Å apart and run at 0° to [1-10] and 60° to [100]. Sizes are nominal. The ballistic conductance counts the open channels at 300 K, and isn't a resistivity. It hasn't been checked against measurements."], "members": [{"member": "F", "r²SCAN": -2.0, "PBEsol": -2.0, "RPBE": -3.0}, {"member": "H", "r²SCAN": -3.0, "PBEsol": -4.0, "RPBE": -4.0}, {"member": "N", "note": "It has moments in r²SCAN, unlike the bulk in these runs. r²SCAN tends to overestimate a metal's moments, so they may be too large or spurious. The methods differ by over half on the largest moment, which is part of their spread.", "r²SCAN": 1.0, "PBEsol": 1.0, "RPBE": 0.0}, {"member": "O", "r²SCAN": 1.0, "PBEsol": 0.0, "RPBE": -1.0}], "agreement": {"margin": 3.0, "all methods": {"on_each_member's_sign": {"agree": 0, "disagree": 0, "too_close_to_tell": 4}, "on_each_pair's_order": {"agree": 1, "disagree": 0, "too_close_to_tell": 5}}, "PBEsol against r²SCAN": {"on_each_member's_sign": {"agree": 0, "disagree": 0, "too_close_to_tell": 4}, "on_each_pair's_order": {"agree": 2, "disagree": 0, "too_close_to_tell": 4}, "mean_difference": -0.5, "mean_absolute_difference_as_percent_of_the_mean_size": null, "mean_absolute_difference_in_changes_between_members_as_percent_of_their_mean_size": null}, "RPBE against r²SCAN": {"on_each_member's_sign": {"agree": 0, "disagree": 0, "too_close_to_tell": 4}, "on_each_pair's_order": {"agree": 1, "disagree": 0, "too_close_to_tell": 5}, "mean_difference": -1.25, "mean_absolute_difference_as_percent_of_the_mean_size": null, "mean_absolute_difference_in_changes_between_members_as_percent_of_their_mean_size": null}}}, {"quantity": "the change in the ballistic conductance along [100], in % of the bare film's", "methods_and_checks": ["Plane-wave DFT in VASP, for perfect, free-standing cuts through the crystal, relaxed in r²SCAN, and scaled to each other method's lattice. The cover has one atom in each repeat of the bare film, or 5.1 per nm². It's perfectly ordered, so it changes the bands but scatters nothing. Its atoms lie 4.8 Å apart, in rows that are 4.1 Å apart and run at 0° to [1-10] and 60° to [100]. Sizes are nominal. The ballistic conductance counts the open channels at 300 K, and isn't a resistivity. It hasn't been checked against measurements."], "members": [{"member": "F", "r²SCAN": -3.0, "PBEsol": -2.0, "RPBE": -4.0}, {"member": "H", "r²SCAN": -1.0, "PBEsol": -1.0, "RPBE": -2.0}, {"member": "N", "note": "It has moments in r²SCAN, unlike the bulk in these runs. r²SCAN tends to overestimate a metal's moments, so they may be too large or spurious. The methods differ by over half on the largest moment, which is part of their spread.", "r²SCAN": -4.0, "PBEsol": -1.0, "RPBE": -2.0}, {"member": "O", "r²SCAN": 0.0, "PBEsol": 0.0, "RPBE": 0.0}], "agreement": {"margin": 3.0, "all methods": {"on_each_member's_sign": {"agree": 0, "disagree": 0, "too_close_to_tell": 4}, "on_each_pair's_order": {"agree": 0, "disagree": 0, "too_close_to_tell": 6}}, "PBEsol against r²SCAN": {"on_each_member's_sign": {"agree": 0, "disagree": 0, "too_close_to_tell": 4}, "on_each_pair's_order": {"agree": 0, "disagree": 0, "too_close_to_tell": 6}, "mean_difference": 1.0, "mean_absolute_difference_as_percent_of_the_mean_size": null, "mean_absolute_difference_in_changes_between_members_as_percent_of_their_mean_size": null}, "RPBE against r²SCAN": {"on_each_member's_sign": {"agree": 0, "disagree": 0, "too_close_to_tell": 4}, "on_each_pair's_order": {"agree": 0, "disagree": 0, "too_close_to_tell": 6}, "mean_difference": 0.0, "mean_absolute_difference_as_percent_of_the_mean_size": null, "mean_absolute_difference_in_changes_between_members_as_percent_of_their_mean_size": null}}}]}